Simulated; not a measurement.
{"series": "Adsorption of the fluoromethanes on Si(111), with one Cl on each top Si atom", "what_changes": "the number of F", "about": "These values are gathered from the members' own records, and the series may have further members that aren't given here. A pair of members is compared in the methods that have both. The methods disagree on it if two put it in opposite orders, each by more than any stated margin, and it's otherwise too close to tell if one is within that margin. Signs are counted likewise. A percentage is null where the mean size is within the margin. Agreement between methods doesn't show that they're right.", "quantities": [{"quantity": "adsorption energy, in eV", "methods_and_checks": ["Plane-wave PAW DFT, with one adsorbate in a periodic slab's cell. A learned potential proposed the poses, r²SCAN+rVV10 relaxed the best, and the other functionals took its lowest structure, which they relaxed again on metals and left as it was elsewhere, so another form may be lower in them. Each value is for the lowest structure found in which the adsorbate stays whole, counted from the clean slab and the free adsorbate, and is negative for binding. A member that reacted in every start, or in effect in its lowest structure, is missing. Reactions weren't searched for and no barrier was calculated, so a member with no remark on a lower product may be only metastable too. Members can also differ in their cell, as each one's coverage shows, and unlike surfaces in their slab's thickness and in how fully they're ended."], "members": [{"member": "CH4", "note": "0.9 per nm²; no bond to the surface; its class is unchecked against measurements", "r²SCAN+rVV10": -0.1, "rev-vdW-DF2": -0.1, "RPBE-D3": -0.11, "HSE06-D3": -0.11, "ωB97M-V": -0.11}, {"member": "CHF3", "note": "0.9 per nm²; no bond to the surface; its class is unchecked against measurements", "r²SCAN+rVV10": -0.17, "rev-vdW-DF2": -0.13, "RPBE-D3": -0.13, "HSE06-D3": -0.14, "ωB97M-V": -0.17}, {"member": "CF4", "note": "0.9 per nm²; no bond to the surface; its class is unchecked against measurements", "r²SCAN+rVV10": -0.16, "rev-vdW-DF2": -0.12, "RPBE-D3": -0.09, "HSE06-D3": -0.11, "ωB97M-V": -0.15}], "agreement": {"margin": 0.05, "all methods": {"on_each_member's_sign": {"agree": 3, "disagree": 0}, "on_each_pair's_order": {"agree": 0, "disagree": 0, "too_close_to_tell": 3}}, "rev-vdW-DF2 against r²SCAN+rVV10": {"on_each_member's_sign": {"agree": 3, "disagree": 0}, "on_each_pair's_order": {"agree": 0, "disagree": 0, "too_close_to_tell": 3}, "mean_difference": 0.0267, "mean_absolute_difference_as_percent_of_the_mean_size": 18.6, "mean_absolute_difference_in_changes_between_members_as_percent_of_their_mean_size": null}, "RPBE-D3 against r²SCAN+rVV10": {"on_each_member's_sign": {"agree": 3, "disagree": 0}, "on_each_pair's_order": {"agree": 0, "disagree": 0, "too_close_to_tell": 3}, "mean_difference": 0.0333, "mean_absolute_difference_as_percent_of_the_mean_size": 27.9, "mean_absolute_difference_in_changes_between_members_as_percent_of_their_mean_size": null}, "HSE06-D3 against r²SCAN+rVV10": {"on_each_member's_sign": {"agree": 3, "disagree": 0}, "on_each_pair's_order": {"agree": 0, "disagree": 0, "too_close_to_tell": 3}, "mean_difference": 0.0233, "mean_absolute_difference_as_percent_of_the_mean_size": 20.9, "mean_absolute_difference_in_changes_between_members_as_percent_of_their_mean_size": null}, "ωB97M-V against r²SCAN+rVV10": {"on_each_member's_sign": {"agree": 3, "disagree": 0}, "on_each_pair's_order": {"agree": 1, "disagree": 0, "too_close_to_tell": 2}, "mean_difference": 0.0, "mean_absolute_difference_as_percent_of_the_mean_size": 4.7, "mean_absolute_difference_in_changes_between_members_as_percent_of_their_mean_size": null}}}]}